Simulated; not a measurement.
{"material": "Fm-3m Al(110) on Pnma YScO₃(001)", "family": "metals on semiconductors and insulators", "design": {"substrate": "YScO3", "film": "Al", "fit": 1}, "method": "One abrupt interface between two stoichiometric slabs in vacuum, at 0 K, with the film strained to the substrate. Indices are on the axes of each space group's standard setting. Each crystal was relaxed beforehand in r²SCAN+rVV10 in VASP. The learned potential PET-MAD ranked its faces and endings, and with D3 chose the arrangement, and but for magnetic metals and some other magnets set the film's thinning and inner displacements and each slab's far face, which DFT holds as they are. r²SCAN+rVV10 in our DFT code (PAW, 480 eV, dipole correction) relaxed up to 6 Å on each side of the interface, and the same atoms of each slab alone, for up to three pairs of endings. The values are those of the pair with the highest work of separation less the cost of its two cuts, which is the potential's less what the bare slabs gain in DFT. Band edges are those of the unstrained bulk crystals in HSE06, plus any spin–orbit shift from r²SCAN in VASP, lined up by the atoms' potentials in each slab's middle, and followed to the interface along any field there.", "check_against_measurements": {"summary": "The barriers were compared with published measurements on 249 pairs, whatever face was measured and with a pair's two barriers related by its measured gap, and were 0.45 eV off for electrons and 0.53 for holes (root mean square), with the largest misses on wide gaps. Their differences between two substrates under one metal beat predicting none, though for electrons only narrowly without the gaps of over 5 eV, but those between two metals on one substrate didn't: they were 0.44 eV off against 0.38, though 70% of those measured at 0.2 eV or more had the right sign. The works were compared with those of 62 pairs, mostly from liquid drops on ceramics or glass and then raised by 28% (the median by which the solid metals' calculated surface energies exceed their liquids' measured surface tensions), and were 0.76 J/m² too high on average, most of all on nitrides, SiC and diamond, and their differences were worse than predicting none (1.04 against 0.54 J/m²). The dipole is unchecked. Where two metals' barriers were calculated to differ by 0.65 eV or more, the measured difference was typically a third of that, so a ranking of metals is the calculation's, and may not hold in real contacts. The 25 electron barriers that were calculated at 0.6 eV or less, with 1.5 eV or more for holes, were 0.5 eV too low on average. About a fifth of the library was added after this comparison: most of its magnets, ordered alloys and semimetals, every crystal of over 24 atoms, and those with Pr, Nd or a noble gas. Eleven electron barriers with those metals, seven of them Cr's, were then 0.77 eV off, or 0.43 without Cr on BN, which was 2.2 eV too low. Three more were stopped unfinished.", "properties": {"electron barrier": {"bar": "missed, with an error in a change of substrate of 0.63 eV, against a bar of 0.40 and 1.31 for predicting no change", "least_change_taken_as_resolved": "0.65 eV"}, "hole barrier": {"bar": "missed, with an error in a change of substrate of 0.80 eV, against a bar of 0.40 and 1.71 for predicting no change", "least_change_taken_as_resolved": "0.8 eV"}}, "failed": {"a barrier's change between two metals on one substrate": "an error of 0.44 eV, against a bar of 0.40 and 0.38 for predicting no change", "work of separation": "an error in a change of 1.04 J/m², against a bar of 0.45 and 0.54 for predicting no change"}}, "known_limit": "Against measurements of liquid metals on crystals with a gap, this method's works of separation did worse than predicting no change. They are those of ideal, clean faces, and can be many times the measured ones, above all on diamond, SiC and nitrides.", "warnings": ["Nothing tests how far the two crystals would react in time, or whether this interface could be grown. Other faces, endings or oxygen contents can give very different values."], "substrate": {"formula": "YScO3", "space_group": "Pnma", "lattice_lengths_A": [5.715, 7.888, 5.417], "face": "(001)", "cells_in_the_ending": 1, "outer_planes_before_relaxing": "O₂, O at 0.3 Å, Y₂Sc₂ at 1.0 Å, O at 1.7 Å", "on_the_relaxed_bare_face": "each element's outermost atom lies at a depth of 0.0 Å for O, 0.7 Å for Y and 0.8 Å for Sc", "hse06_gap_eV": 6.3, "r2scan_rvv10_gap_without_spin_orbit_coupling_eV": 5.03, "spin_orbit_coupling_included": true, "bare_ionisation_energy_eV": 6.72, "bare_electron_affinity_eV": 0.42}, "film": {"formula": "Al", "space_group": "Fm-3m", "lattice_lengths_A": [3.978, 3.978, 3.978], "face": "(110)", "cells_in_the_ending": 1, "outer_planes_before_relaxing": "Al, Al at 1.4 Å, Al at 2.8 Å", "note": "The lattice lengths are the unstrained crystal's, and the bare levels the strained film's.", "bare_work_function_eV": 4.26}, "fit": "4 cells of Al(110) on 1 of YScO₃(001), with [1-10] along [100], in 45.1 Å² and 106 atoms; the film is strained by +1.6% and −0.8% in the plane and +0.1% along its normal", "values": {"electron_barrier_eV": 3.01, "hole_barrier_eV": 3.3, "work_of_separation_J_per_m2": 1.82, "shortest_distance_across_A": 1.78, "interface_dipole_eV": 0.83}, "standard_errors": {}, "definitions": {"electron_barrier_eV": "The substrate's conduction edge less the Fermi level.", "hole_barrier_eV": "The Fermi level less the substrate's valence edge.", "work_of_separation_J_per_m2": "The energy to part the interface into two relaxed slabs, with the film still strained.", "shortest_distance_across_A": "The shortest distance between an atom of the substrate and one of the film.", "interface_dipole_eV": "How far joining raises the film's levels against the substrate's, from where a common vacuum level puts them."}, "search": ["the learned potential PET-MAD, with D3's dispersion, relaxed 32 placings, and has a work of separation of 1.92 J/m² for this one", "YScO₃ ends, before relaxing and in one cell of its face, in O₂, O at 0.3 Å, Y₂Sc₂ at 1.0 Å, O at 1.7 Å"], "other_endings": [], "bonding": "shortest distance across 1.78 Å (Al–O, the film's atom first); contacts within 1.17 times their covalent radii and 0.7 Å of both atoms' shortest: Al–O 4.4 per nm² at 1.78 Å, Al–Sc 4.4 per nm² at 3.19 Å, Al–Y 2.2 per nm² at 3.55 Å", "structure": {"cell_A": [[5.715, 0.0, 0.0], [0.0, 7.888, 0.0], [0.0, 0.0, 44.8]], "symbols": "O O O Y Sc Sc Y O O O O O O Y Sc Sc Y O O O O O O Y Sc Sc Y O O O O O O Y Sc Sc Y O O O O O O Y Sc Sc Y O O O O O O Y Sc Sc Y O O O O O O Y Sc Sc Y O O O Al Al Al Al Al Al Al Al Al Al Al Al Al Al Al Al Al Al Al Al Al Al Al Al Al Al Al Al Al Al Al Al Al Al Al Al", "substrate_atoms": 70, "positions_from_the_learned_potential_A": [[2.09, 3.76, 6.95], [2.09, 0.18, 6.95], [0.33, 5.92, 7.22], [3.08, 1.97, 7.69], [0.22, 7.85, 7.74], [0.22, 3.98, 7.73], [2.61, 5.92, 7.72], [5.35, 1.97, 7.98], [4.06, 4.49, 8.8], [4.07, 7.34, 8.81], [1.08, 4.36, 9.5], [1.09, 7.46, 9.49], [2.53, 1.97, 9.76], [5.36, 5.91, 10.27], [2.9, 7.87, 10.44], [2.9, 3.96, 10.44], [0.38, 1.97, 10.55], [3.2, 5.92, 11.14], [4.61, 3.38, 11.48], [4.61, 0.57, 11.48], [1.76, 3.41, 12.11], [1.76, 0.53, 12.11], [0.33, 5.92, 12.44], [3.22, 1.97, 13.04], [0.0, 0.0, 13.14], [0.0, 3.94, 13.14], [2.49, 5.92, 13.24], [5.39, 1.97, 13.84], [3.96, 4.48, 14.16], [3.96, 7.36, 14.16], [1.1, 4.48, 14.82], [1.1, 7.36, 14.82], [2.53, 1.97, 15.14], [5.35, 5.92, 15.74], [2.86, 0.0, 15.85], [2.86, 3.94, 15.85], [0.36, 1.97, 15.95], [3.18, 5.92, 16.55], [4.61, 3.41, 16.87], [4.61, 0.53, 16.87], [1.76, 3.41, 17.53], [1.76, 0.53, 17.53], [0.33, 5.92, 17.85], [3.22, 1.97, 18.45], [0.0, 0.0, 18.55], [0.0, 3.94, 18.55], [2.49, 5.92, 18.66], [5.39, 1.97, 19.26], [3.96, 4.48, 19.58], [3.96, 7.36, 19.58], [1.16, 4.49, 20.21], [1.16, 7.35, 20.21], [2.54, 1.97, 20.62], [5.36, 5.92, 21.15], [2.87, 0.01, 21.27], [2.87, 3.93, 21.27], [0.36, 1.97, 21.34], [3.15, 5.92, 21.99], [4.8, 3.69, 22.04], [4.8, 0.25, 22.04], [1.78, 3.43, 23.06], [1.78, 0.51, 23.06], [0.33, 5.92, 23.44], [2.87, 1.97, 24.38], [5.58, 0.04, 23.85], [5.58, 3.9, 23.85], [2.5, 5.91, 24.03], [5.09, 1.97, 24.18], [3.79, 4.27, 24.89], [3.79, 7.56, 24.89], [1.07, 7.88, 37.85], [2.5, 5.91, 36.54], [1.07, 3.94, 35.08], [2.5, 5.91, 33.7], [1.07, 7.89, 32.27], [2.49, 5.91, 30.85], [1.09, 0.04, 29.47], [2.51, 5.91, 28.07], [1.09, 7.85, 26.79], [1.07, 3.94, 37.85], [2.5, 1.97, 36.54], [1.07, 7.89, 35.08], [2.5, 1.97, 33.7], [1.07, 3.94, 32.27], [2.49, 1.97, 30.86], [1.09, 3.9, 29.47], [2.58, 1.97, 27.87], [1.09, 3.97, 26.79], [3.93, 7.88, 37.85], [5.36, 5.91, 36.54], [3.93, 3.94, 35.08], [5.36, 5.91, 33.7], [3.93, 7.89, 32.27], [5.37, 5.91, 30.87], [3.92, 0.02, 29.51], [5.37, 5.91, 28.14], [3.99, 7.73, 26.66], [3.93, 3.94, 37.85], [5.36, 1.97, 36.54], [3.93, 7.89, 35.08], [5.36, 1.97, 33.7], [3.93, 3.94, 32.27], [5.37, 1.97, 30.85], [3.92, 3.91, 29.51], [5.32, 1.97, 27.97], [3.99, 4.1, 26.66]], "relaxed_positions_A": [[2.09, 3.76, 6.95], [2.09, 0.18, 6.95], [0.33, 5.92, 7.22], [3.08, 1.97, 7.69], [0.22, 7.85, 7.74], [0.22, 3.98, 7.73], [2.61, 5.92, 7.72], [5.35, 1.97, 7.98], [4.06, 4.49, 8.8], [4.07, 7.34, 8.81], [1.08, 4.36, 9.5], [1.09, 7.46, 9.49], [2.53, 1.97, 9.76], [5.36, 5.91, 10.27], [2.9, 7.87, 10.44], [2.9, 3.96, 10.44], [0.38, 1.97, 10.55], [3.2, 5.92, 11.14], [4.61, 3.38, 11.48], [4.61, 0.57, 11.48], [1.76, 3.41, 12.11], [1.76, 0.53, 12.11], [0.33, 5.92, 12.44], [3.22, 1.97, 13.04], [0.0, 0.0, 13.14], [0.0, 3.94, 13.14], [2.49, 5.92, 13.24], [5.39, 1.97, 13.84], [3.96, 4.48, 14.16], [3.96, 7.36, 14.16], [1.1, 4.48, 14.82], [1.1, 7.36, 14.82], [2.53, 1.97, 15.14], [5.35, 5.92, 15.74], [2.86, 0.0, 15.85], [2.86, 3.94, 15.85], [0.36, 1.97, 15.95], [3.18, 5.92, 16.55], [4.61, 3.41, 16.87], [4.61, 0.53, 16.87], [1.76, 3.41, 17.53], [1.76, 0.53, 17.53], [0.33, 5.92, 17.85], [3.22, 1.97, 18.45], [0.0, 0.0, 18.55], [0.0, 3.94, 18.55], [2.49, 5.92, 18.66], [5.39, 1.97, 19.26], [3.96, 4.48, 19.58], [3.96, 7.36, 19.58], [1.17, 4.49, 20.2], [1.17, 7.34, 20.2], [2.54, 1.97, 20.62], [5.35, 5.92, 21.15], [2.87, 0.01, 21.27], [2.87, 3.94, 21.27], [0.36, 1.97, 21.37], [3.15, 5.92, 21.99], [4.8, 3.71, 22.03], [4.8, 0.24, 22.03], [1.78, 3.44, 23.05], [1.78, 0.51, 23.05], [0.34, 5.92, 23.43], [2.91, 1.97, 24.34], [5.58, 0.03, 23.84], [5.58, 3.91, 23.84], [2.5, 5.92, 24.02], [5.1, 1.97, 24.09], [3.79, 4.26, 24.9], [3.79, 7.57, 24.9], [1.07, 7.88, 37.96], [2.5, 5.91, 36.65], [1.07, 3.94, 35.19], [2.5, 5.91, 33.82], [1.07, 7.89, 32.38], [2.47, 5.92, 30.9], [1.08, 0.04, 29.5], [2.5, 5.92, 28.08], [1.07, 7.85, 26.79], [1.07, 3.94, 37.96], [2.5, 1.97, 36.65], [1.07, 7.89, 35.19], [2.5, 1.97, 33.82], [1.07, 3.94, 32.38], [2.48, 1.97, 30.9], [1.08, 3.91, 29.5], [2.56, 1.97, 27.88], [1.07, 3.98, 26.79], [3.93, 7.88, 37.96], [5.35, 5.91, 36.65], [3.93, 3.94, 35.19], [5.35, 5.91, 33.82], [3.92, 7.89, 32.38], [5.36, 5.92, 30.92], [3.92, 0.03, 29.52], [5.35, 5.92, 28.12], [3.96, 7.74, 26.66], [3.93, 3.94, 37.96], [5.35, 1.97, 36.65], [3.93, 7.89, 35.19], [5.35, 1.97, 33.82], [3.92, 3.94, 32.38], [5.38, 1.97, 30.9], [3.92, 3.91, 29.52], [5.32, 1.97, 27.96], [3.96, 4.09, 26.66]], "largest_force_eV_per_A": 0.005}, "run_times": ["structure search with the learned potential PET-MAD and D3 (106 atoms): 254 s on 16 vCPUs (AMD EPYC).", "r²SCAN+rVV10 potentials and edges of a bulk crystal in our DFT code (20 atoms): 13 s on 16 vCPUs (AMD EPYC).", "HSE06 band edges of a bulk crystal in our DFT code (20 atoms): 14 s on 60 vCPUs (AMD EPYC).", "r²SCAN+rVV10 relaxation of a slab in our DFT code, 3 runs (36 to 106 atoms): 25 to 185 s each on 16 vCPUs (AMD EPYC).", "r²SCAN+rVV10 single point of a slab in our DFT code, 3 runs (36 to 106 atoms): 25 to 103 s each on 16 vCPUs (AMD EPYC, Intel Xeon)."]}